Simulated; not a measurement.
{"formula": "Hf3Si", "space_group": "I4/mmm", "property": "surface energy and work function", "of": {"face": "(1 0 1)", "terminations": ["half a plane of Hf, with Hf at 0.94 Å and Hf at 1.88 Å beneath it as cut", "half a plane of Hf, with Si at 0.94 Å beneath it as cut"]}, "method": {"name": "r²SCAN on a slab", "program": "dft"}, "notes": ["The cut leaves half of one plane on each side, and a face that ends in a whole plane can have very different values.", "The cut breaks 24.1 Hf–Hf (2.92 to 3.08 Å) and 24.1 Hf–Si (2.92 to 3.08 Å) bonds per nm², for the two new faces together.", "The slab's two sides differ, so its energy and stress are their means, and any pair of numbers is in the order of the terminations.", "The slab is bare and stoichiometric. A learned potential (PET-OMat) chose its cut and starting positions, from which r²SCAN relaxed it, with its middle held.", "The values leave out spin–orbit coupling."], "caution": "Some of these results are doubtful; see the notes after them.", "values": {"mean_surface_energy_J_per_m2": null, "work_function_eV": null}, "structure": {"cell": {"a": 4.135, "c": 9.158}, "sites": [["Hf", "2a", 0, 0, 0], ["Hf", "4d", 0, 0.5, 0.25], ["Si", "2b", 0, 0, 0.5]], "relaxed_in": "r²SCAN", "starting_structure": "a guess, made by putting other elements into a known structure and scaling its cell", "slab": {"atoms": 32, "thickness_A": 15.1, "surface_cell": {"a": 5.43, "b": 7.98, "gamma": 106.6}}}, "ground_state": {"method": "r²SCAN", "program": "dft", "energy_above_hull_meV_per_atom": 323, "magnetic_order": "none"}, "notes_on_the_results": {"notes": ["More than 3.5 Å below the face, neighbouring atoms move 0.6 Å against each other as the slab relaxes, so it may no longer be a piece of this crystal. So its figures are unreliable, and none is given as a value.", "The remaining notes are on the crystal's structure and ground state.", "Another structure of this formula, one built by analogy with a form of Hf₃Ge, in space group P4_2/n, lies 284 meV per atom below the crystal."], "on_the_method": {"known_error": "None applies, since it gives no value."}}, "run_times": {"this_property": ["The learned potential PET-OMat, first guess at the structure, which DFT may not use (4 atoms): 9 s on 4 vCPUs (AMD EPYC).", "The learned potential PET-OMat, screening and relaxations of candidate slabs, 3 runs (at most 112 atoms): from 19 s (1 face) to 3.2 min (13 faces) on 16 vCPUs, summing to 4.1 min.", "r²SCAN relaxation in a fixed cell, 5 runs (cell with vacuum): from 17 s (12 atoms, 81 k-points, 5 steps) to 3.1 min (32 atoms, 35 k-points, 8 steps) on 16 vCPUs (AMD EPYC), summing to 6.4 min.", "r²SCAN single point, 4 runs: from 36 s (4 atoms, 2,940 k-points) to 67 s (4 atoms, 2,700 k-points) on 4 vCPUs (AMD EPYC), summing to 3.4 min.", "r²SCAN single point, 5 runs: from 26 s (8 atoms, 1,260 k-points) to 3.7 min (32 atoms, 70 k-points, cell with vacuum) on 16 vCPUs, summing to 7.6 min.", "Together these used 5.1 vCPU-hours.", "These runs were for 5 cuts of its faces together."]}}